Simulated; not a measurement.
{"film": "amorphous Ga–Zn oxide (Ga:Zn = 5:1)", "defect": "an added N₂ molecule", "series": "N₂ molecules in amorphous Ga–Zn oxide (Ga:Zn = 5:1), from site to site", "method": "Plane-wave PAW DFT in our DFT code, at the one k-point (¼, ¼, ¼) and at the film's own fixed lattice. r²SCAN found the structures, with the middle of a smooth cutoff at 330 eV in the searches and then at 540 eV. HSE06, DD-PBE0 and HISS are single points at those structures, at 510 eV. DD-PBE0 has 1/ε∞ = 0.309 of exact exchange, by the film's calculated ε∞, and HISS is a double range-separated hybrid. An even number of electrons was relaxed without spin, and then tested for a lower magnetic state in r²SCAN, but not in the hybrids. \"HSE06, relaxed\" is no single point, but has each structure converged again in HSE06. At each charge DFT relaxed starting structures about the site. Where a first round of those gave a form of the wanted sort, with an even number of electrons, a learned potential proposed more. The lowest form of that sort was taken, which needn't be the lowest in the cell. Where hops were searched, it then settled, step by step, into any lower minimum that it reaches with its charge kept, either over less than 0.2 eV or, if that minimum is no hop away, by a way no higher than its lowest hop. The film wasn't annealed about it. Only whole, neutral N₂ was searched. The first starts lay within about 3.5 Å of the chosen O, and were followed wherever they relaxed to. No dispersion correction was added, which would lower a molecule's energy in the film. Its turning and rattling are treated as harmonic vibrations, which is crude in a wide void. A hop moves the defect by over 1.5 Å, or changes which anions are bonded to each other. It keeps its charge all the way, and in r²SCAN has a barrier back of at least 0.15 eV. Ways on which the charge leaves for a band weren't aimed at, and don't count. A hop may only cross the void that it's in, and leaving that can take several times as much, so the lowest doesn't show how mobile it is. It starts beside its cell's widest void, so the barriers to leaving that are probably higher than those between narrower places. A hop's barrier is r²SCAN's highest saddle over the start, with no zero-point energy or correction for images. Where it has several, those within 0.1 eV of that one were tested too, and some lower ones, as where its prefactor is large. Its rate adds the waiting time over any of them that lengthens the wait by a quarter or more in some method. An untested one may still be the slowest. A rate is along that one way, and counts no time in any minimum but the start. A hop's end may fall further. A single hop may be undone, so these aren't the activation energies of diffusion. Climbing-image nudged elastic bands (NEBs) ran towards the likeliest neighbouring minima. A saddle was sought at each hump, and any that converged was relaxed down both sides, until saddles, or NEBs with no hump, joined the two ends, or a few rounds had run. The lowest hops found are given, with each sort of end in turn. Rates are from harmonic transition-state theory with quantum modes and no thermal expansion, times Skodje and Truhlar's tunnelling factor for a parabolic barrier. A prefactor is one saddle's rate divided by exp(−barrier/kT), so it includes the zero-point energy, which the barrier leaves out. Every method's rate has r²SCAN's prefactor, in which any other mode within 15 cm⁻¹ of zero counts as 15. The modes are the whole cell's, at the lower cutoff. Structures and charges are r²SCAN's. A way that was still unjoined after a few rounds of NEBs was dropped, unless those put it under every joined hop, in which case more were run. In, Ga and Zn count as bonded to O, F or N within 2.65, 2.35 and 2.5 Å, and to Cl within 0.35 more. Two anions are bonded within 2.1 Å, or 2.3 with Cl. A metal's count of O leaves out an added O₂. Its bond to O is broken or made if it passes that length by 0.15 Å on both sides.", "film's_making": "The film is modelled by 8 cubic, periodic and stoichiometric cells of 174 atoms, with no surface and no hydrogen of their own. A learned potential cooled each from a melt, at 10 K/ps from 1,900 to 700 K, at no pressure. r²SCAN relaxed the cells to zero pressure, though a cube keeps a shear stress of about 1 GPa, and aged them: it put a vacancy (neutral, and +2) or a proton at each O, or a hydride beside each metal atom, relaxed, undid that and relaxed again, and kept any form that was over 0.04 eV lower with no O–O or metal–metal bond. A wider search can still find lower ones. A sputtered or ALD film isn't made so, and its structure may differ.", "known_errors": "At 14 sites of seven such defects in two compositions, r²SCAN's search was repeated with about twice the starts and paths. Two, of F and Cl in an O's place, found lower starts and hadn't ended. Of the others' 14 lowest barriers, eight stayed within 0.05 eV, and six fell, by 3 to 23%, so a lower hop is often missed. Converged again in cells four times as large, in r²SCAN at the lower cutoff, 13 barriers moved by 0.06 eV (root mean square; 4% of their mean), and one of them by about 20%. Another, which moves 26 atoms, didn't converge there. At the same structures, 94 r²SCAN barriers, none of them O₂'s, differed in VASP by 0.05 eV (root mean square; 4% of their mean), and the oxide ion's by 9%. Against the RPA at the same structures, 131 barriers of F, Cl, N₂ and the oxide ion differed by 8% in r²SCAN, 4% in HSE06, 5% in DD-PBE0 and 14% in HISS (root mean squares, over their mean of 1.3 eV). These defects' prefactors weren't tested, and nor was the harmonic approximation.", "lab_check": "We know of no measured barrier or rate that is surely this defect's, so these values are unchecked.", "cell": {"atoms": "Ga60 Zn12 O102", "side_Å": 12.78, "film's_density_g/cm³": 5.2}, "site": "cell 4, site 173, an O that was chosen beside its cell's widest void, though its defect then led to a lower form of the cell", "charges": [{"charge": "0", "start": {"it_is": "an N₂ molecule", "bonds": ["N–N at 1.094 Å"], "its_anions": [{"atom": "N", "its_metals_(and_how_many_O_each_has)": "none", "Bader_charge_e": -0.05}, {"atom": "N", "its_metals_(and_how_many_O_each_has)": "none", "Bader_charge_e": -0.01}]}, "search": "12 relaxations at neighbouring places, 11 NEBs and 11 saddles, some of which may be the same", "hops": [{"hop": "N₂ moves to another place", "its_move_Å": 4.0, "saddles_on_the_way": 3, "film's_change": {"furthest_move": "N by 4.68 Å", "move_over_0.5_Å": "2 N, 1 Zn, 5 O and 1 Ga", "bonds_broken": "1 Ga–O and 2 Zn–O", "bonds_made": "1 Ga–O and 3 Zn–O"}, "saddle": {"its_unstable_mode_moves_most": "N", "bonds": ["N–N at 1.100 Å"], "its_anions": [{"atom": "N", "its_metals_(and_how_many_O_each_has)": "Zn at 2.23 Å (5 O)", "Bader_charge_e": -0.1}, {"atom": "N", "its_metals_(and_how_many_O_each_has)": "none", "Bader_charge_e": -0.05}], "atoms_within_3.5_Å_of_the_moving_N_xyz": "N 0.00 0.00 0.00; N 0.28 -0.68 -0.82; Zn -1.92 -0.36 1.08; O -0.35 2.19 -0.79; O -0.29 -1.06 2.17; O 2.35 -0.01 -0.98; O -1.61 -2.22 -0.09; O -2.63 0.93 -0.35; Ga -1.59 1.32 -2.09; Ga 1.05 -2.24 1.84; O -1.60 -0.50 -2.59; Ga -1.76 2.56 0.52; O -1.89 1.36 2.20; O 1.95 -2.67 0.16; Zn -0.39 0.47 3.34; Zn 0.15 -3.35 -0.87; Ga -2.51 -1.80 -1.57", "imaginary_wavenumber_cm⁻¹": 49}, "end": {"it_is": "an N₂ molecule", "bonds": ["N–N at 1.096 Å"], "its_anions": [{"atom": "N", "its_metals_(and_how_many_O_each_has)": "none", "Bader_charge_e": 0.02}, {"atom": "N", "its_metals_(and_how_many_O_each_has)": "none", "Bader_charge_e": -0.13}]}, "end_over_the_start_eV": {"r²SCAN": 3.17, "HSE06": 3.2, "DD-PBE0": 3.19, "HISS": 3.21, "HSE06, relaxed": 3.19}, "barrier_eV": {"r²SCAN": 3.34, "HSE06": 3.37, "DD-PBE0": 3.33, "HISS": 3.34, "HSE06, relaxed": 3.37}, "barrier's_range_across_methods": {"eV": 0.04, "percent_of_their_mean": 1}, "zero-point_change_eV": 0.08, "rates": {"100 °C": {"prefactor_THz": 0.0087, "log10_of_the_rate_per_second": {"r²SCAN": -35.1, "HSE06": -35.6, "DD-PBE0": -35.0, "HISS": -35.2, "HSE06, relaxed": -35.6}, "range_in_decades": 0.6}, "250 °C": {"prefactor_THz": 0.012, "log10_of_the_rate_per_second": {"r²SCAN": -22.1, "HSE06": -22.4, "DD-PBE0": -22.0, "HISS": -22.1, "HSE06, relaxed": -22.4}, "range_in_decades": 0.4}, "400 °C": {"prefactor_THz": 0.014, "log10_of_the_rate_per_second": {"r²SCAN": -14.8, "HSE06": -15.1, "DD-PBE0": -14.8, "HISS": -14.9, "HSE06, relaxed": -15.1}, "range_in_decades": 0.3}}}], "barriers_of_the_other_hops_that_were_found,_in_r²SCAN_at_the_lower_cutoff_eV": [3.45, 3.59, 3.97]}], "note_on_the_runs": "A run of rough relaxations has up to four, with the time of all and the steps of the longest.", "run_times": ["rough r²SCAN relaxations of a search, in our DFT code, 3 runs (176 atoms): 1,020 to 1,312 s each on 4 vCPUs (AMD EPYC).", "rough r²SCAN bands, with their saddles and descents, in our DFT code, 11 runs (176 atoms): 667 to 7,765 s each on 4 vCPUs (AMD EPYC, AMD EPYC 9755, Intel Xeon).", "r²SCAN saddle search and single point, in our DFT code (176 atoms): 310 s on 8 vCPUs (AMD EPYC 9755).", "single points in HSE06, DD-PBE0, HISS, with the search for lower states, in our DFT code, 2 runs (176 atoms): 38 s each on one H100.", "HSE06 saddle search and single point, in our DFT code (176 atoms): 56 s on one H100.", "r²SCAN relaxation and single point, in our DFT code (176 atoms): 298 s on 8 vCPUs (AMD EPYC 9755).", "HSE06 relaxation and single point, in our DFT code (176 atoms): 23 s on one H100.", "the whole cell's rough r²SCAN force constants, by finite differences, in our DFT code, 2 runs (176 atoms): 216 to 257 s each on one H100."]}